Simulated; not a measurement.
{"series": "Paramagnetic Sc on a cation's site, where that cation's formal charge and the defect's charge add to +5, with S = 1", "what_changes": "the host or the site, and with them perhaps the atom that holds the spin", "about": "These values are gathered from the members' own records, and the series may have further members that aren't given here. A pair of members is compared in the methods that have both. The methods disagree on it if two put it in opposite orders, each by more than any stated margin, and it's otherwise too close to tell if one is within that margin. Signs are counted likewise. A percentage is null where the mean size is within the margin. Agreement between methods doesn't show that they're right.", "quantities": [{"quantity": "the isotropic hyperfine coupling of ⁴⁵Sc, in MHz", "methods_and_checks": ["These are calculated by DFT in VASP, in HSE06, a dielectric-dependent PBE0, r²SCAN and PBEsol, all at HSE06's static structure, with no spin–orbit coupling. Even in the hybrids, a small isotropic part can be off by tens of per cent or more for that reason, as each record's tests on radicals show. Each cell has one k-point. For the same spin density a coupling goes as 1/S. Against measured couplings, HSE06's median error in size was 7% for nuclei other than transition-metal guests' own, which passed our check, and 39% for those, which missed it: d³ and d⁵ ions were too small, and the d⁷ and d⁸ ions of Co, Ni and Cu too large."], "members": [{"member": "Sc_Hf(+1) in Hf₀.₅Zr₀.₅O₂ in hafnia's polar orthorhombic form, with Hf and Zr in alternate (001) planes", "note": "a small coupling of Zr is rough; perhaps not the lowest state", "HSE06": -12.2, "DD-PBE0": -11.6, "r²SCAN": -13.8, "PBEsol": -8.74}, {"member": "Sc_Hf(+1) in hafnon, HfSiO₄", "note": "perhaps not the lowest state", "HSE06": -7.81, "DD-PBE0": -7.91, "r²SCAN": -7.37, "PBEsol": -4.11}, {"member": "Sc_Hf(+1) in monoclinic HfO₂", "note": "perhaps not the lowest state", "HSE06": -12.0, "DD-PBE0": -11.7, "r²SCAN": -13.7, "PBEsol": -9.28}, {"member": "Sc_Hf(+1) in polar orthorhombic HfO₂", "note": "its own record has a further note; perhaps not the lowest state", "HSE06": -11.8, "DD-PBE0": -11.3, "r²SCAN": -13.3, "PBEsol": -8.23}, {"member": "Sc_Si(+1) in orthorhombic Si₂N₂O", "HSE06": -16.2, "DD-PBE0": -17.9, "r²SCAN": -16.2, "PBEsol": -5.6}, {"member": "Sc_Si(+1) in α-quartz SiO₂", "note": "perhaps not the lowest state", "HSE06": -8.3, "DD-PBE0": -9.29, "r²SCAN": -10.1, "PBEsol": -7.31}, {"member": "Sc_Sn(+1) in rutile SnO₂", "HSE06": -10.7, "DD-PBE0": -10.7, "r²SCAN": -12.4, "PBEsol": -6.81}, {"member": "Sc_Zr(+1) in monoclinic ZrO₂", "note": "a small coupling of Zr is rough; perhaps not the lowest state", "HSE06": -11.9, "DD-PBE0": -11.6, "r²SCAN": -13.9, "PBEsol": -9.57}], "agreement": {"margin": 1.0, "all methods": {"on_each_member's_sign": {"agree": 8, "disagree": 0}, "on_each_pair's_order": {"agree": 9, "disagree": 6, "too_close_to_tell": 13}}, "DD-PBE0 against HSE06": {"on_each_member's_sign": {"agree": 8, "disagree": 0}, "on_each_pair's_order": {"agree": 17, "disagree": 0, "too_close_to_tell": 11}, "mean_difference": -0.136, "mean_absolute_difference_as_percent_of_the_mean_size": 4.9, "mean_absolute_difference_in_changes_between_members_as_percent_of_their_mean_size": 30.5}, "r²SCAN against HSE06": {"on_each_member's_sign": {"agree": 8, "disagree": 0}, "on_each_pair's_order": {"agree": 20, "disagree": 0, "too_close_to_tell": 8}, "mean_difference": -1.23, "mean_absolute_difference_as_percent_of_the_mean_size": 11.8, "mean_absolute_difference_in_changes_between_members_as_percent_of_their_mean_size": 32.6}, "PBEsol against HSE06": {"on_each_member's_sign": {"agree": 8, "disagree": 0}, "on_each_pair's_order": {"agree": 13, "disagree": 6, "too_close_to_tell": 9}, "mean_difference": 3.91, "mean_absolute_difference_as_percent_of_the_mean_size": 34.4, "mean_absolute_difference_in_changes_between_members_as_percent_of_their_mean_size": 95.0}}}, {"quantity": "the net spin in the space that is nearer to the guest than to any other atom, in electrons", "methods_and_checks": ["These are calculated by DFT in VASP, in HSE06, a dielectric-dependent PBE0, r²SCAN and PBEsol, all at HSE06's static structure, with no spin–orbit coupling. Even in the hybrids, a small isotropic part can be off by tens of per cent or more for that reason, as each record's tests on radicals show. Each cell has one k-point. For the same spin density a coupling goes as 1/S. Against measured couplings, HSE06's median error in size was 7% for nuclei other than transition-metal guests' own, which passed our check, and 39% for those, which missed it: d³ and d⁵ ions were too small, and the d⁷ and d⁸ ions of Co, Ni and Cu too large."], "members": [{"member": "Sc_Hf(+1) in Hf₀.₅Zr₀.₅O₂ in hafnia's polar orthorhombic form, with Hf and Zr in alternate (001) planes", "note": "a small coupling of Zr is rough; perhaps not the lowest state", "HSE06": -0.019, "DD-PBE0": -0.019, "r²SCAN": -0.021, "PBEsol": -0.017}, {"member": "Sc_Hf(+1) in hafnon, HfSiO₄", "note": "perhaps not the lowest state", "HSE06": -0.007, "DD-PBE0": -0.007, "r²SCAN": -0.009, "PBEsol": -0.006}, {"member": "Sc_Hf(+1) in monoclinic HfO₂", "note": "perhaps not the lowest state", "HSE06": -0.016, "DD-PBE0": -0.016, "r²SCAN": -0.019, "PBEsol": -0.015}, {"member": "Sc_Hf(+1) in polar orthorhombic HfO₂", "note": "its own record has a further note; perhaps not the lowest state", "HSE06": -0.018, "DD-PBE0": -0.018, "r²SCAN": -0.02, "PBEsol": -0.017}, {"member": "Sc_Si(+1) in orthorhombic Si₂N₂O", "HSE06": -0.009, "DD-PBE0": -0.008, "r²SCAN": -0.015, "PBEsol": -0.006}, {"member": "Sc_Si(+1) in α-quartz SiO₂", "note": "perhaps not the lowest state", "HSE06": -0.012, "DD-PBE0": -0.009, "r²SCAN": -0.016, "PBEsol": -0.013}, {"member": "Sc_Sn(+1) in rutile SnO₂", "HSE06": -0.018, "DD-PBE0": -0.018, "r²SCAN": -0.021, "PBEsol": -0.017}, {"member": "Sc_Zr(+1) in monoclinic ZrO₂", "note": "a small coupling of Zr is rough; perhaps not the lowest state", "HSE06": -0.015, "DD-PBE0": -0.015, "r²SCAN": -0.018, "PBEsol": -0.015}], "agreement": {"margin": 0.02, "all methods": {"on_each_member's_sign": {"agree": 0, "disagree": 0, "too_close_to_tell": 8}, "on_each_pair's_order": {"agree": 0, "disagree": 0, "too_close_to_tell": 28}}, "DD-PBE0 against HSE06": {"on_each_member's_sign": {"agree": 0, "disagree": 0, "too_close_to_tell": 8}, "on_each_pair's_order": {"agree": 0, "disagree": 0, "too_close_to_tell": 28}, "mean_difference": 0.0005, "mean_absolute_difference_as_percent_of_the_mean_size": null, "mean_absolute_difference_in_changes_between_members_as_percent_of_their_mean_size": null}, "r²SCAN against HSE06": {"on_each_member's_sign": {"agree": 0, "disagree": 0, "too_close_to_tell": 8}, "on_each_pair's_order": {"agree": 0, "disagree": 0, "too_close_to_tell": 28}, "mean_difference": -0.00313, "mean_absolute_difference_as_percent_of_the_mean_size": null, "mean_absolute_difference_in_changes_between_members_as_percent_of_their_mean_size": null}, "PBEsol against HSE06": {"on_each_member's_sign": {"agree": 0, "disagree": 0, "too_close_to_tell": 8}, "on_each_pair's_order": {"agree": 0, "disagree": 0, "too_close_to_tell": 28}, "mean_difference": 0.001, "mean_absolute_difference_as_percent_of_the_mean_size": null, "mean_absolute_difference_in_changes_between_members_as_percent_of_their_mean_size": null}}}]}